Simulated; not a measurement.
{"material": "P6₃/mmc RhTe(10-11) on C2/c Bi₂Se₃O₁₀(11-1)", "family": "metals on semiconductors and insulators", "design": {"substrate": "Bi2Se3O10", "film": "RhTe", "fit": 1}, "method": "One abrupt interface between two stoichiometric slabs in vacuum, at 0 K, with the film strained to the substrate. Indices are on the axes of each space group's standard setting. Each crystal was relaxed beforehand in r²SCAN+rVV10 in VASP. The learned potential PET-MAD ranked its faces and endings, and with D3 chose the arrangement, and but for magnetic metals and some other magnets set the film's thinning and inner displacements and each slab's far face, which DFT holds as they are. r²SCAN+rVV10 in our DFT code (PAW, 480 eV, dipole correction) relaxed up to 6 Å on each side of the interface, and the same atoms of each slab alone, for up to three pairs of endings. The values are those of the pair with the highest work of separation less the cost of its two cuts, which is the potential's less what the bare slabs gain in DFT. Band edges are those of the unstrained bulk crystals in HSE06, plus any spin–orbit shift from r²SCAN in VASP, lined up by the atoms' potentials in each slab's middle, and followed to the interface along any field there.", "check_against_measurements": {"summary": "The barriers were compared with published measurements on 249 pairs, whatever face was measured and with a pair's two barriers related by its measured gap, and were 0.45 eV off for electrons and 0.53 for holes (root mean square), with the largest misses on wide gaps. Their differences between two substrates under one metal beat predicting none, though for electrons only narrowly without the gaps of over 5 eV, but those between two metals on one substrate didn't: they were 0.44 eV off against 0.38, though 70% of those measured at 0.2 eV or more had the right sign. The works were compared with those of 62 pairs, mostly from liquid drops on ceramics or glass and then raised by 28% (the median by which the solid metals' calculated surface energies exceed their liquids' measured surface tensions), and were 0.76 J/m² too high on average, most of all on nitrides, SiC and diamond, and their differences were worse than predicting none (1.04 against 0.54 J/m²). The dipole is unchecked. Where two metals' barriers were calculated to differ by 0.65 eV or more, the measured difference was typically a third of that, so a ranking of metals is the calculation's, and may not hold in real contacts. The 25 electron barriers that were calculated at 0.6 eV or less, with 1.5 eV or more for holes, were 0.5 eV too low on average. About a fifth of the library was added after this comparison: most of its magnets, ordered alloys and semimetals, every crystal of over 24 atoms, and those with Pr, Nd or a noble gas. Eleven electron barriers with those metals, seven of them Cr's, were then 0.77 eV off, or 0.43 without Cr on BN, which was 2.2 eV too low. Three more were stopped unfinished.", "properties": {"electron barrier": {"bar": "missed, with an error in a change of substrate of 0.63 eV, against a bar of 0.40 and 1.31 for predicting no change", "least_change_taken_as_resolved": "0.65 eV"}, "hole barrier": {"bar": "missed, with an error in a change of substrate of 0.80 eV, against a bar of 0.40 and 1.71 for predicting no change", "least_change_taken_as_resolved": "0.8 eV"}}, "failed": {"a barrier's change between two metals on one substrate": "an error of 0.44 eV, against a bar of 0.40 and 0.38 for predicting no change", "work of separation": "an error in a change of 1.04 J/m², against a bar of 0.45 and 0.54 for predicting no change"}}, "warnings": ["Only those faces of Bi₂Se₃O₁₀ that have small cells were tried, so it may have one of lower energy.", "Nothing tests how far the two crystals would react in time, or whether this interface could be grown. Other faces, endings or oxygen contents can give very different values."], "caution": "Some of these results are doubtful; see the notes after them.", "substrate": {"formula": "Bi2Se3O10", "space_group": "C2/c", "lattice_lengths_A": [15.754, 7.417, 8.029], "face": "(11-1)", "cells_in_the_ending": 1, "outer_planes_before_relaxing": "O, O at 0.9 Å, Se at 1.3 Å, BiO₂ at 1.9 Å (the cut goes through a plane of BiO₃, and leaves it partly filled, with O)", "on_the_relaxed_bare_face": "each element's outermost atom lies at a depth of 0.0 Å for O, 1.4 Å for Se and 1.8 Å for Bi", "r2scan_rvv10_gap_without_spin_orbit_coupling_eV": 3.95, "spin_orbit_coupling_included": true, "bare_ionisation_energy_eV": 8.78}, "film": {"formula": "RhTe", "space_group": "P6_3/mmc", "lattice_lengths_A": [4.006, 4.006, 5.693], "face": "(10-11)", "cells_in_the_ending": 1, "outer_planes_before_relaxing": "Rh, RhTe at 1.4 Å, Te at 1.7 Å, Rh at 3.0 Å", "on_the_relaxed_bare_face": "each element's outermost atom lies at a depth of 0.0 Å for Te and 0.9 Å for Rh", "note": "The lattice lengths are the unstrained crystal's, and the bare levels the strained film's.", "bare_work_function_eV": 4.67}, "fit": "6 cells of RhTe(10-11) on 2 of Bi₂Se₃O₁₀(11-1), with [01-1-1] along [1-10], in 159.5 Å² and 336 atoms; the film is strained by +4.8% and −5.0% in the plane and +0.5% along its normal", "values": {"hole_barrier_eV": 2.97, "work_of_separation_J_per_m2": 0.21, "shortest_distance_across_A": 2.15, "interface_dipole_eV": -1.13}, "standard_errors": {}, "definitions": {"hole_barrier_eV": "The Fermi level less the substrate's valence edge.", "work_of_separation_J_per_m2": "The energy to part the interface into two relaxed slabs, with the film still strained.", "shortest_distance_across_A": "The shortest distance between an atom of the substrate and one of the film.", "interface_dipole_eV": "How far joining raises the film's levels against the substrate's, from where a common vacuum level puts them."}, "search": ["the learned potential PET-MAD, with D3's dispersion, relaxed 64 placings of 4 pairs of endings, and has a work of separation of 0.38 J/m² for this one", "Bi₂Se₃O₁₀ ends, before relaxing and in one cell of its face, in O, O at 0.9 Å, Se at 1.3 Å, BiO₂ at 1.9 Å (the cut goes through a plane of BiO₃, and leaves it partly filled, with O)", "RhTe ends, before relaxing and in one cell of its face, in Rh, RhTe at 1.4 Å, Te at 1.7 Å, Rh at 3.0 Å"], "bonding": "shortest distance across 2.15 Å (Rh–O, the film's atom first); contacts within 1.17 times their covalent radii and 0.7 Å of both atoms' shortest: Rh–O 5.6 per nm² at 2.15–2.41 Å, Rh–Bi 2.5 per nm² at 2.67–2.97 Å, Te–Bi 0.6 per nm² at 3.28 Å", "structure": {"cell_A": [[8.706, 0.0, 0.0], [3.217, 18.322, 0.0], [0.0, 0.0, 48.0]], "symbols": "O O Se Bi O O O Se O O O O Se Bi O O Bi Se O O O O Se O O O Bi O Se O O Se O Bi O O O Se O O O O Se Bi O O Bi Se O O O O Se O O O Bi O Se O O Se O Bi O O O Se O O O O Se Bi O O Bi Se O O O O Se O O O Bi O Se O O Se O Bi O O O Se O O O O Se Bi O O Bi Se O O O O Se O O O Bi Se O O O O Se Bi O O O Se O O O O Se Bi O O Bi Se O O O O Se O O O Bi O Se O O Se O Bi O O O Se O O O O Se Bi O O Bi Se O O O O Se O O O Bi O Se O O Se O Bi O O O Se O O O O Se Bi O O Bi Se O O O O Se O O O Bi O Se O O Se O Bi O O O Se O O O O Se Bi O O Bi Se O O O O Se O O O Bi Se O O Te Rh Te Rh Te Rh Te Rh Te Rh Te Rh Te Rh Te Rh Te Rh Te Rh Te Rh Te Rh Te Rh Te Rh Te Rh Te Rh Te Rh Te Rh Te Rh Te Rh Te Rh Te Rh Te Rh Te Rh Te Rh Te Rh Te Rh Te Rh Te Rh Te Rh Te Rh Te Rh Te Rh Te Rh Te Rh Te Rh Te Rh Te Rh Te Rh Te Rh Te Rh Te Rh Te Rh Te Rh Te Rh Te Rh Te Rh Te Rh", "substrate_atoms": 240, "positions_from_the_learned_potential_A": [[8.09, 7.77, 6.85], [3.88, 4.09, 7.39], [8.55, 7.09, 8.23], [6.09, 4.34, 8.68], [2.74, 2.09, 8.75], [8.32, 0.46, 8.54], [7.09, 6.42, 8.98], [2.84, 3.78, 8.63], [6.02, 1.93, 9.07], [8.52, 8.4, 9.49], [8.21, 3.21, 8.99], [2.64, 7.89, 9.47], [7.67, 1.68, 9.38], [3.93, 0.83, 10.12], [4.12, 4.08, 9.88], [6.35, 4.63, 10.86], [6.52, 8.18, 10.81], [2.82, 7.26, 10.97], [7.89, 1.36, 10.98], [2.12, 5.79, 11.27], [2.12, 0.54, 11.63], [4.42, 6.98, 11.32], [7.91, 5.0, 11.58], [2.36, 3.08, 11.76], [2.16, 8.42, 11.97], [7.74, 6.65, 11.95], [4.13, 4.43, 12.12], [5.01, 2.27, 12.25], [1.57, 1.88, 12.65], [7.56, 4.24, 13.05], [6.05, 8.65, 13.13], [6.09, 1.92, 13.52], [2.59, 1.5, 13.95], [9.43, 8.56, 14.04], [5.66, 6.18, 14.1], [2.88, 4.44, 14.2], [5.3, 0.67, 14.37], [5.63, 7.84, 14.55], [9.24, 5.82, 14.56], [5.6, 3.21, 14.62], [2.74, 7.12, 14.8], [8.58, 2.68, 14.99], [2.1, 5.62, 15.05], [7.11, 4.81, 15.18], [7.22, 7.91, 15.33], [9.54, 8.99, 16.27], [3.68, 2.93, 16.42], [8.69, 2.12, 16.54], [2.22, 5.06, 16.61], [8.05, 0.62, 16.79], [5.2, 4.53, 16.98], [1.56, 1.92, 17.04], [2.42, 9.06, 17.05], [5.49, 7.07, 17.23], [7.91, 3.3, 17.4], [5.14, 1.55, 17.5], [7.32, 8.34, 17.55], [8.2, 6.24, 17.65], [4.71, 5.82, 18.07], [1.95, 8.22, 18.45], [3.29, 3.47, 18.57], [9.25, 5.87, 18.95], [5.75, 5.44, 19.38], [6.63, 3.35, 19.47], [2.86, 0.97, 19.53], [6.04, 8.39, 19.62], [8.46, 4.62, 19.8], [2.83, 2.63, 19.98], [6.44, 0.6, 19.99], [8.76, 7.16, 20.05], [8.65, 1.91, 20.23], [3.03, 6.63, 20.42], [8.01, 0.41, 20.48], [1.57, 8.76, 20.6], [4.42, 2.7, 20.75], [6.74, 3.78, 21.7], [6.84, 6.88, 21.85], [3.15, 6.07, 21.97], [5.38, 9.01, 22.03], [2.51, 4.57, 22.22], [8.36, 8.48, 22.4], [4.72, 5.87, 22.46], [8.32, 3.85, 22.47], [2.69, 1.86, 22.65], [2.36, 7.25, 22.83], [8.29, 5.5, 22.92], [4.52, 3.13, 22.98], [5.4, 1.03, 23.07], [1.9, 0.61, 23.5], [7.87, 3.03, 23.9], [6.47, 7.47, 24.02], [6.5, 0.66, 24.32], [3.01, 0.24, 24.81], [9.74, 7.2, 24.82], [6.14, 5.04, 25.06], [2.92, 3.17, 25.05], [2.75, 8.67, 25.3], [6.06, 6.69, 25.45], [9.43, 4.72, 25.57], [5.83, 1.87, 25.44], [3.05, 5.84, 25.53], [8.69, 1.24, 26.25], [2.31, 4.43, 25.96], [7.37, 3.42, 26.11], [7.6, 6.94, 26.24], [9.92, 7.47, 27.15], [3.74, 1.59, 26.83], [0.21, 1.04, 27.89], [2.44, 3.96, 27.52], [5.9, 8.39, 28.3], [5.24, 3.43, 27.29], [1.85, 0.89, 28.17], [2.77, 7.75, 27.96], [6.74, 5.18, 28.4], [8.25, 2.35, 28.61], [5.16, 0.9, 28.58], [7.96, 7.21, 28.48], [5.08, 4.76, 28.34], [2.36, 7.07, 29.45], [4.76, 3.89, 29.79], [5.34, 16.93, 6.85], [9.84, 13.25, 7.39], [5.81, 16.25, 8.23], [3.35, 13.5, 8.68], [8.7, 11.25, 8.75], [5.58, 9.62, 8.54], [4.35, 15.58, 8.98], [8.8, 12.94, 8.63], [3.27, 11.09, 9.07], [5.77, 17.56, 9.49], [5.46, 12.37, 8.99], [8.6, 17.05, 9.47], [4.93, 10.84, 9.38], [9.89, 9.99, 10.12], [10.08, 13.24, 9.88], [3.6, 13.79, 10.86], [3.78, 17.34, 10.81], [8.78, 16.42, 10.97], [5.15, 10.52, 10.98], [8.09, 14.95, 11.27], [8.08, 9.7, 11.63], [10.38, 16.14, 11.32], [5.16, 14.16, 11.58], [8.33, 12.24, 11.76], [8.12, 17.58, 11.97], [4.99, 15.81, 11.95], [10.09, 13.59, 12.12], [2.26, 11.44, 12.25], [7.53, 11.04, 12.65], [4.82, 13.4, 13.05], [3.3, 17.81, 13.13], [3.35, 11.08, 13.52], [8.55, 10.66, 13.95], [6.69, 17.72, 14.04], [2.92, 15.35, 14.1], [8.85, 13.6, 14.2], [2.56, 9.83, 14.37], [11.6, 17.0, 14.55], [6.49, 14.98, 14.56], [2.85, 12.37, 14.62], [8.7, 16.28, 14.8], [5.83, 11.84, 14.99], [8.06, 14.78, 15.05], [4.37, 13.97, 15.18], [4.47, 17.07, 15.33], [6.79, 18.15, 16.27], [9.64, 12.09, 16.42], [5.95, 11.28, 16.54], [8.18, 14.22, 16.61], [5.31, 9.78, 16.79], [2.45, 13.69, 16.98], [7.52, 11.08, 17.04], [8.38, 18.22, 17.05], [11.46, 16.23, 17.23], [5.17, 12.46, 17.4], [2.39, 10.72, 17.5], [4.58, 17.5, 17.55], [5.46, 15.4, 17.65], [10.67, 14.98, 18.07], [7.92, 17.38, 18.45], [9.26, 12.63, 18.57], [6.5, 15.03, 18.95], [3.01, 14.61, 19.38], [3.89, 12.51, 19.47], [8.82, 10.13, 19.53], [3.3, 17.55, 19.62], [5.72, 13.78, 19.8], [8.79, 11.79, 19.98], [3.69, 9.76, 19.99], [6.01, 16.32, 20.05], [5.9, 11.07, 20.23], [8.99, 15.79, 20.42], [5.26, 9.57, 20.48], [7.53, 17.92, 20.6], [10.38, 11.86, 20.75], [3.99, 12.94, 21.7], [4.1, 16.04, 21.85], [9.11, 15.23, 21.97], [11.34, 18.17, 22.03], [8.47, 13.73, 22.22], [5.61, 17.64, 22.4], [10.68, 15.03, 22.46], [5.58, 13.01, 22.47], [8.65, 11.02, 22.65], [8.33, 16.41, 22.83], [5.55, 14.66, 22.92], [10.48, 12.29, 22.98], [2.66, 10.19, 23.07], [7.86, 9.77, 23.5], [5.1, 12.17, 23.9], [3.74, 16.6, 24.01], [3.67, 9.78, 24.36], [8.92, 9.41, 24.8], [7.24, 16.46, 24.97], [3.21, 14.1, 24.92], [9.35, 12.46, 25.19], [9.11, 17.62, 25.1], [3.41, 15.76, 25.43], [6.92, 13.6, 25.34], [3.22, 11.13, 25.41], [8.93, 15.0, 26.19], [6.0, 10.38, 26.39], [8.37, 13.45, 26.12], [4.71, 12.88, 25.94], [5.0, 15.53, 26.05], [7.24, 17.5, 27.08], [10.1, 10.62, 26.74], [6.45, 9.93, 27.89], [8.28, 12.68, 27.55], [11.43, 17.94, 28.39], [2.61, 12.3, 27.58], [8.11, 9.59, 28.01], [8.24, 17.51, 28.52], [3.25, 14.71, 28.01], [6.06, 11.05, 29.01], [2.63, 9.42, 28.22], [4.94, 16.11, 28.88], [11.06, 13.5, 28.77], [7.03, 17.26, 29.67], [3.5, 12.91, 29.92], [8.93, 4.8, 41.15], [6.39, 5.17, 40.46], [6.21, 2.54, 40.84], [8.48, 7.01, 39.46], [6.85, 5.53, 38.02], [6.62, 2.82, 38.24], [1.6, 6.05, 37.72], [8.43, 4.34, 36.38], [6.64, 2.73, 35.17], [1.61, 6.06, 34.98], [7.69, 6.3, 34.6], [5.83, 4.57, 33.38], [1.56, 5.85, 32.33], [7.7, 6.17, 31.97], [7.47, 3.48, 31.62], [9.67, 7.91, 30.86], [2.59, 1.75, 41.15], [8.76, 2.11, 40.46], [11.79, 17.81, 40.84], [2.14, 3.96, 39.46], [0.5, 2.48, 38.02], [3.49, 18.08, 38.24], [3.97, 2.99, 37.72], [2.09, 1.29, 36.38], [3.44, 17.98, 35.34], [4.02, 2.96, 35.01], [1.38, 3.23, 34.62], [8.28, 1.51, 33.4], [3.98, 2.76, 32.37], [1.39, 3.18, 32.02], [1.29, 0.48, 31.61], [3.67, 5.04, 31.27], [8.18, 17.02, 41.15], [5.63, 17.38, 40.46], [5.45, 14.75, 40.84], [4.51, 0.9, 39.46], [6.09, 17.75, 38.02], [5.86, 15.03, 38.24], [9.55, 18.26, 37.72], [7.67, 16.56, 36.38], [5.85, 14.9, 35.36], [6.37, 0.01, 35.02], [3.8, 0.22, 34.64], [5.08, 16.94, 33.56], [9.73, 18.32, 31.96], [3.84, 0.02, 32.07], [6.7, 15.6, 31.97], [5.65, 1.99, 30.58], [10.54, 13.97, 41.15], [8.0, 14.33, 40.46], [7.82, 11.7, 40.84], [10.09, 16.17, 39.46], [8.45, 14.7, 38.02], [8.23, 11.98, 38.24], [3.21, 15.21, 37.72], [10.03, 13.5, 36.38], [8.24, 11.77, 35.36], [3.25, 15.26, 35.06], [9.38, 15.57, 34.64], [7.59, 13.77, 33.64], [3.17, 15.29, 32.36], [9.3, 15.55, 32.03], [9.1, 12.8, 31.68], [11.67, 17.02, 30.51], [4.2, 10.91, 41.15], [10.37, 11.27, 40.46], [10.18, 8.65, 40.84], [3.75, 13.12, 39.46], [2.11, 11.64, 38.02], [1.89, 8.92, 38.24], [5.58, 12.15, 37.72], [3.69, 10.45, 36.38], [1.96, 8.77, 35.12], [5.64, 12.14, 35.05], [3.03, 12.47, 34.62], [9.91, 10.75, 33.46], [5.65, 12.12, 32.37], [2.98, 12.51, 32.05], [2.78, 9.7, 31.63], [4.93, 14.25, 30.82], [6.57, 7.86, 41.15], [4.03, 8.22, 40.46], [3.84, 5.59, 40.84], [6.11, 10.07, 39.46], [4.48, 8.59, 38.02], [4.25, 5.87, 38.24], [7.94, 9.1, 37.72], [6.06, 7.4, 36.38], [4.23, 5.74, 35.19], [8.02, 9.07, 35.0], [5.4, 9.38, 34.68], [3.46, 7.5, 33.2], [8.02, 9.12, 32.29], [5.34, 9.43, 32.11], [5.35, 6.93, 31.32], [7.35, 11.09, 30.84]], "relaxed_positions_A": [[8.09, 7.77, 6.85], [3.88, 4.09, 7.39], [8.55, 7.09, 8.23], [6.09, 4.34, 8.68], [2.74, 2.09, 8.75], [8.32, 0.46, 8.54], [7.09, 6.42, 8.98], [2.84, 3.78, 8.63], [6.02, 1.93, 9.07], [8.52, 8.4, 9.49], [8.21, 3.21, 8.99], [2.64, 7.89, 9.47], [7.67, 1.68, 9.38], [3.93, 0.83, 10.12], [4.12, 4.08, 9.88], [6.35, 4.63, 10.86], [6.52, 8.18, 10.81], [2.82, 7.26, 10.97], [7.89, 1.36, 10.98], [2.12, 5.79, 11.27], [2.12, 0.54, 11.63], [4.42, 6.98, 11.32], [7.91, 5.0, 11.58], [2.36, 3.08, 11.76], [2.16, 8.42, 11.97], [7.74, 6.65, 11.95], [4.13, 4.43, 12.12], [5.01, 2.27, 12.25], [1.57, 1.88, 12.65], [7.56, 4.24, 13.05], [6.05, 8.65, 13.13], [6.09, 1.92, 13.52], [2.59, 1.5, 13.95], [9.43, 8.56, 14.04], [5.66, 6.18, 14.1], [2.88, 4.44, 14.2], [5.3, 0.67, 14.37], [5.63, 7.84, 14.55], [9.24, 5.82, 14.56], [5.6, 3.21, 14.62], [2.74, 7.12, 14.8], [8.58, 2.68, 14.99], [2.1, 5.62, 15.05], [7.11, 4.81, 15.18], [7.22, 7.91, 15.33], [9.54, 8.99, 16.27], [3.68, 2.93, 16.42], [8.69, 2.12, 16.54], [2.22, 5.06, 16.61], [8.05, 0.62, 16.79], [5.2, 4.53, 16.98], [1.56, 1.92, 17.04], [2.42, 9.06, 17.05], [5.49, 7.07, 17.23], [7.91, 3.3, 17.4], [5.14, 1.55, 17.5], [7.32, 8.34, 17.55], [8.2, 6.24, 17.65], [4.71, 5.82, 18.07], [1.95, 8.22, 18.45], [3.29, 3.47, 18.57], [9.25, 5.87, 18.95], [5.75, 5.44, 19.38], [6.63, 3.35, 19.47], [2.86, 0.97, 19.53], [6.04, 8.39, 19.62], [8.46, 4.62, 19.8], [2.83, 2.63, 19.98], [6.44, 0.6, 19.99], [8.76, 7.16, 20.05], [8.65, 1.91, 20.23], [3.03, 6.63, 20.42], [8.01, 0.41, 20.48], [1.57, 8.76, 20.6], [4.42, 2.7, 20.75], [6.74, 3.78, 21.7], [6.84, 6.88, 21.85], [3.15, 6.07, 21.97], [5.38, 9.01, 22.03], [2.51, 4.57, 22.22], [8.36, 8.48, 22.4], [4.72, 5.87, 22.46], [8.32, 3.85, 22.47], [2.69, 1.86, 22.65], [2.36, 7.25, 22.83], [8.29, 5.5, 22.92], [4.52, 3.13, 22.98], [5.4, 1.03, 23.07], [1.9, 0.61, 23.5], [7.92, 3.02, 23.89], [6.41, 7.49, 23.95], [6.51, 0.68, 24.32], [2.99, 0.24, 24.8], [9.67, 7.2, 24.98], [6.15, 5.01, 24.96], [2.96, 3.18, 25.01], [2.78, 8.7, 25.31], [6.13, 6.66, 25.42], [9.49, 4.72, 25.57], [5.84, 1.93, 25.39], [3.12, 5.82, 25.69], [8.69, 1.23, 26.2], [2.35, 4.4, 25.96], [7.34, 3.47, 26.11], [7.67, 6.85, 26.12], [9.93, 7.56, 27.19], [3.73, 1.64, 26.83], [0.22, 1.02, 27.84], [2.44, 3.78, 27.48], [5.82, 8.67, 28.11], [5.18, 3.47, 27.18], [1.86, 0.91, 28.12], [2.81, 7.83, 27.93], [6.73, 5.09, 28.29], [8.23, 2.3, 28.58], [5.24, 0.93, 28.46], [7.91, 7.24, 28.99], [5.07, 4.78, 28.29], [2.48, 7.15, 29.44], [4.76, 3.86, 29.71], [5.34, 16.93, 6.85], [9.84, 13.25, 7.39], [5.81, 16.25, 8.23], [3.35, 13.5, 8.68], [8.7, 11.25, 8.75], [5.58, 9.62, 8.54], [4.35, 15.58, 8.98], [8.8, 12.94, 8.63], [3.27, 11.09, 9.07], [5.77, 17.56, 9.49], [5.46, 12.37, 8.99], [8.6, 17.05, 9.47], [4.93, 10.84, 9.38], [9.89, 9.99, 10.12], [10.08, 13.24, 9.88], [3.6, 13.79, 10.86], [3.78, 17.34, 10.81], [8.78, 16.42, 10.97], [5.15, 10.52, 10.98], [8.09, 14.95, 11.27], [8.08, 9.7, 11.63], [10.38, 16.14, 11.32], [5.16, 14.16, 11.58], [8.33, 12.24, 11.76], [8.12, 17.58, 11.97], [4.99, 15.81, 11.95], [10.09, 13.59, 12.12], [2.26, 11.44, 12.25], [7.53, 11.04, 12.65], [4.82, 13.4, 13.05], [3.3, 17.81, 13.13], [3.35, 11.08, 13.52], [8.55, 10.66, 13.95], [6.69, 17.72, 14.04], [2.92, 15.35, 14.1], [8.85, 13.6, 14.2], [2.56, 9.83, 14.37], [11.6, 17.0, 14.55], [6.49, 14.98, 14.56], [2.85, 12.37, 14.62], [8.7, 16.28, 14.8], [5.83, 11.84, 14.99], [8.06, 14.78, 15.05], [4.37, 13.97, 15.18], [4.47, 17.07, 15.33], [6.79, 18.15, 16.27], [9.64, 12.09, 16.42], [5.95, 11.28, 16.54], [8.18, 14.22, 16.61], [5.31, 9.78, 16.79], [2.45, 13.69, 16.98], [7.52, 11.08, 17.04], [8.38, 18.22, 17.05], [11.46, 16.23, 17.23], [5.17, 12.46, 17.4], [2.39, 10.72, 17.5], [4.58, 17.5, 17.55], [5.46, 15.4, 17.65], [10.67, 14.98, 18.07], [7.92, 17.38, 18.45], [9.26, 12.63, 18.57], [6.5, 15.03, 18.95], [3.01, 14.61, 19.38], [3.89, 12.51, 19.47], [8.82, 10.13, 19.53], [3.3, 17.55, 19.62], [5.72, 13.78, 19.8], [8.79, 11.79, 19.98], [3.69, 9.76, 19.99], [6.01, 16.32, 20.05], [5.9, 11.07, 20.23], [8.99, 15.79, 20.42], [5.26, 9.57, 20.48], [7.53, 17.92, 20.6], [10.38, 11.86, 20.75], [3.99, 12.94, 21.7], [4.1, 16.04, 21.85], [9.11, 15.23, 21.97], [11.34, 18.17, 22.03], [8.47, 13.73, 22.22], [5.61, 17.64, 22.4], [10.68, 15.03, 22.46], [5.58, 13.01, 22.47], [8.65, 11.02, 22.65], [8.33, 16.41, 22.83], [5.55, 14.66, 22.92], [10.48, 12.29, 22.98], [2.66, 10.19, 23.07], [7.86, 9.77, 23.5], [5.16, 12.18, 23.9], [3.67, 16.63, 23.95], [3.67, 9.79, 24.38], [8.89, 9.41, 24.81], [7.23, 16.45, 25.03], [3.26, 14.13, 24.91], [9.28, 12.46, 25.14], [9.09, 17.67, 25.13], [3.42, 15.79, 25.41], [6.91, 13.72, 25.42], [3.21, 11.17, 25.39], [9.02, 15.05, 26.05], [6.22, 10.68, 26.31], [8.41, 13.51, 26.09], [4.7, 12.84, 25.97], [5.02, 15.69, 26.0], [7.24, 17.4, 27.13], [10.04, 10.64, 26.82], [6.47, 10.16, 27.85], [8.39, 12.82, 27.56], [11.49, 17.9, 28.36], [2.6, 12.32, 27.58], [8.11, 9.91, 28.21], [8.3, 17.54, 28.5], [3.41, 14.69, 27.91], [5.95, 11.29, 28.93], [2.64, 9.51, 28.22], [5.04, 16.14, 28.85], [11.14, 13.58, 28.73], [7.12, 17.4, 29.71], [3.57, 12.98, 29.88], [9.02, 4.85, 41.07], [6.48, 5.21, 40.38], [6.3, 2.59, 40.75], [8.57, 7.06, 39.38], [6.94, 5.58, 37.94], [6.71, 2.86, 38.16], [1.69, 6.09, 37.64], [8.52, 4.39, 36.3], [6.74, 2.74, 35.11], [1.68, 6.09, 34.89], [7.77, 6.36, 34.48], [5.98, 4.53, 33.32], [1.63, 5.86, 32.24], [7.78, 6.18, 31.75], [7.63, 3.53, 31.53], [9.76, 7.98, 30.82], [2.68, 1.8, 41.07], [8.85, 2.16, 40.38], [11.89, 17.85, 40.75], [2.23, 4.0, 39.38], [0.6, 2.53, 37.94], [3.59, 18.13, 38.16], [4.06, 3.04, 37.64], [2.18, 1.33, 36.3], [3.53, 17.99, 35.32], [4.1, 2.96, 34.94], [1.49, 3.29, 34.57], [8.47, 1.53, 33.41], [4.15, 2.81, 32.28], [1.56, 3.24, 32.0], [1.5, 0.51, 31.59], [3.8, 5.13, 31.24], [8.27, 17.06, 41.07], [5.73, 17.43, 40.38], [5.54, 14.8, 40.75], [4.6, 0.95, 39.38], [6.18, 17.79, 37.94], [5.95, 15.08, 38.16], [9.64, 18.31, 37.64], [7.76, 16.6, 36.3], [5.95, 14.92, 35.31], [6.47, 0.03, 34.96], [3.93, 0.27, 34.52], [5.24, 17.05, 33.58], [9.97, 18.43, 31.82], [4.09, -0.11, 31.96], [6.78, 15.6, 32.01], [5.8, 2.07, 30.46], [10.63, 14.01, 41.07], [8.09, 14.37, 40.38], [7.91, 11.75, 40.75], [10.18, 16.22, 39.38], [8.55, 14.74, 37.94], [8.32, 12.02, 38.16], [3.3, 15.25, 37.64], [10.13, 13.55, 36.3], [8.32, 11.79, 35.36], [3.34, 15.3, 34.97], [9.48, 15.63, 34.62], [7.79, 13.83, 33.65], [3.17, 15.24, 32.33], [9.34, 15.86, 32.05], [9.16, 12.76, 31.66], [11.85, 17.01, 30.57], [4.29, 10.96, 41.07], [10.46, 11.32, 40.38], [10.28, 8.69, 40.75], [3.84, 13.17, 39.38], [2.21, 11.69, 37.94], [1.98, 8.97, 38.16], [5.67, 12.2, 37.64], [3.79, 10.5, 36.3], [2.07, 8.79, 35.06], [5.77, 12.16, 34.93], [3.17, 12.52, 34.56], [10.01, 10.86, 33.5], [5.78, 12.16, 32.23], [3.08, 12.54, 31.96], [2.88, 9.77, 31.62], [5.0, 14.33, 30.81], [6.66, 7.9, 41.07], [4.12, 8.27, 40.38], [3.94, 5.64, 40.75], [6.21, 10.11, 39.38], [4.57, 8.63, 37.94], [4.34, 5.92, 38.16], [8.03, 9.15, 37.64], [6.15, 7.44, 36.3], [4.33, 5.79, 35.06], [8.11, 9.13, 34.95], [5.52, 9.46, 34.63], [3.48, 7.49, 33.09], [8.14, 9.3, 32.23], [5.43, 9.47, 32.1], [5.44, 7.07, 31.14], [7.44, 11.13, 30.63]], "largest_force_eV_per_A": 0.048}, "notes_on_the_results": {"known_limit": "Against measurements of liquid metals on crystals with a gap, this method's works of separation did worse than predicting no change. They are those of ideal, clean faces, and can be many times the measured ones, above all on diamond, SiC and nitrides. Our DFT code often warns that a k-mesh, which is shifted off Γ, lacks the crystal's symmetry. For 107 bulk crystals with that warning, the HSE06 gaps were within 0.1 eV of VASP's. Its effect on the slabs is untested. ", "warnings": ["Bi₂Se₃O₁₀'s bare levels, and so the dipole, are those of its partly filled plane, and may be far from a real surface's. So may the line-up, where the crystals hardly bond.", "The joined cell has rearranged, moving an atom of O in Bi₂Se₃O₁₀ by 1.8 Å, and another search could end elsewhere.", "Alone, the slab of Bi₂Se₃O₁₀ has rearranged, moving an atom of O by 1.3 Å. Its bare levels are that slab's, and the work is measured against it.", "Alone, the slab of RhTe has rearranged, moving an atom of Rh by 3.1 Å. Its bare levels are that slab's, and the work is measured against it."]}, "run_times": ["structure search with the learned potential PET-MAD and D3 (336 atoms): 2,842 s on 16 vCPUs (AMD EPYC).", "r²SCAN+rVV10 potentials and edges of a bulk crystal in our DFT code (30 atoms): 12 s on 16 vCPUs (AMD EPYC).", "HSE06 band edges of a bulk crystal in our DFT code (30 atoms): 10 s on 60 vCPUs (AMD EPYC).", "r²SCAN+rVV10 relaxation of a slab in our DFT code, 9 runs (96 to 336 atoms): 202 to 4,156 s each on 16 vCPUs (AMD EPYC).", "r²SCAN+rVV10 single point of a slab in our DFT code, 3 runs (336 atoms): 484 to 1,110 s each on 60 vCPUs (AMD EPYC, Intel Xeon).", "r²SCAN+rVV10 single point of a slab in our DFT code, 4 runs (96 to 240 atoms): 156 to 837 s each on 16 vCPUs (AMD EPYC, Intel Xeon).", "r²SCAN+rVV10 relaxation of a slab in our DFT code (336 atoms): 2,349 s on 60 vCPUs (Intel Xeon).", "r²SCAN+rVV10 relaxation of a slab in our DFT code, with no result as it stopped with an error, 2 runs: 914 to 916 s each on 16 vCPUs (AMD EPYC)."]}